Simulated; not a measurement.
{"formula": "La5Sn3As", "space_group": "P6_3/mcm", "property": "plasma frequency and Fermi velocity", "method": {"name": "r²SCAN", "program": "The DFT code and BoltzTraP2 26.3.1", "known_error": "In our tests on 28 metals, its plasma frequencies missed the measured ones by 13% in the median and were mostly too high, most of all in the magnets Fe and FeSn, at 1.7 and 2.6 times the measured."}, "notes": ["BoltzTraP2 interpolated the bands from 520 irreducible k-points. The sums over the Fermi surface are at 300 K, without spin–orbit coupling. The plasma frequency is Drude's, unscreened. All electrons are taken to have one mean free path λ, which isn't calculated. Correlations that make electrons heavier are left out."], "caution": "Some of these results are doubtful; see the notes after them.", "structure": {"cell": {"a": 9.617, "c": 7.372}, "sites": [["La", "4d", "1/3", "2/3", 0], ["La", "6g", 0.2432, 0, 0.25], ["Sn", "6g", 0.5988, 0, 0.25], ["As", "2b", 0, 0, 0]], "relaxed_in": "r²SCAN", "starting_structure": "a guess, made by putting other elements into another crystal's structure, and relaxing or resizing it with learned potentials"}, "values": {"plasma_frequency_eV": 0.53, "rms_fermi_velocity_1e5_m_per_s": 2.03, "resistivity_times_mean_free_path_1e-16_ohm_m2": 376, "lowest_plasma_frequency_eV": 0.46, "highest_plasma_frequency_eV": 0.64, "resistivity_times_mean_free_path_along_best_axis_1e-16_ohm_m2": 275, "resistivity_times_mean_free_path_along_worst_axis_1e-16_ohm_m2": 461}, "ground_state": {"method": "r²SCAN", "program": "dft", "energy_above_hull_meV_per_atom": 28, "magnetic_order": "none"}, "notes_on_the_results": {"notes": ["The plasma frequency is 0.46 eV in the ab plane and 0.64 along c, with a root mean square of 0.53. On their own k-mesh, these sums have 0.086 states per eV and atom at the Fermi level.", "The resistivity times λ is 461 × 10⁻¹⁶ Ω m² in the ab plane and 275 along c, with a harmonic mean of 376.", "In this method it has few carriers, whose number rests on a slight overlap of the bands, so these figures are only rough.", "The remaining notes are on the crystal's structure and ground state.", "The ground state's bands, in r²SCAN, touch or overlap only slightly, and that functional can close a real gap."]}, "run_times": {"this_property": ["r²SCAN single point with band energies, 9 runs (18 atoms, 96 k-points): from 18 s (bands at 20 k-points) to 1.9 min (bands at 520 k-points) on 16 vCPUs (AMD EPYC), summing to 9.5 min.", "BoltzTraP2, band interpolation and Boltzmann transport, 5 runs (18 atoms, 11 bands): from 3 s (20 irreducible k-points) to 6 s (520 irreducible k-points) on 4 vCPUs (AMD EPYC), summing to 19 s.", "Together these used 2.6 vCPU-hours."]}}